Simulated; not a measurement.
{"formula": "GdLuS3", "space_group": "Cmcm", "property": "orbital make-up of the electronic states", "method": {"name": "r²SCAN, with Löwdin's projections of the states", "program": "our DFT code", "known_error": "In our tests on 61 crystals, our DFT code and VASP agreed within 0.05 eV on a centre and 1 point on a share nine times in ten, but another choice of orbitals often changes a share by 10 to 60% of itself, and typically moves a centre by 0.1 eV, or by 0.3 for an early metal's d and 0.7 for a metal's p."}, "notes": ["Our DFT code projects the states on free atoms' orbitals, made orthogonal by Löwdin's method, and our own script averages over energy, so counts and shares are approximate.", "A shell's centre is the mean energy of the middle 80% of its filled states, over all its element's atoms, and its marks are the means around their 10% and 90% points. Its count includes its share of the bonds, so a formally empty shell has one too.", "r²SCAN puts Gd's filled 4f states about 3 eV too high, and its empty ones too low.", "The shares of the highest filled and the lowest empty state are means over any states that are degenerate with them. Those within 0.3 eV can differ, since a flatter band nearby can outweigh that state.", "The rest of the states lies in shells that aren't named, such as most elements' outer s, or in no orbital, as between the atoms. Most metals' empty p shells aren't projected on, so their neighbours' counts and shares take in part of that weight.", "The d shells of Gd and Lu are wide enough to take in part of the neighbours' states, so their weight in the filled states can be too high.", "r²SCAN puts Lu's filled 4f levels too high, so their centre is too shallow.", "These states are calculated without spin–orbit coupling, which would split Gd 4f and Lu 4f.", "The remaining notes are on the crystal's structure and ground state.", "r²SCAN can choose the wrong magnetic order, or give one to a crystal that really has none."], "caution": "The crystal's structure or ground state is in some doubt; see the notes after the results.", "structure": {"cell": {"a": 3.8, "b": 12.446, "c": 9.416}, "sites": [["Gd", "4c", 0, 0.2516, 0.25], ["Lu", "4a", 0, 0, 0], ["S", "4c", 0, 0.9086, 0.25], ["S", "8f", 0, 0.3571, 0.5666]], "relaxed_in": "r²SCAN", "starting_structure": "a guess, made by putting other elements into another crystal's structure, and relaxing or resizing it with learned potentials"}, "values": {"filled_shells": {"Gd 5d": {"electrons_per_atom": 1.8, "centre_eV": null, "lower_mark_eV": null, "upper_mark_eV": -1.4}, "Gd 4f": {"electrons_per_atom": 7.1, "centre_eV": -4.86, "lower_mark_eV": -4.9, "upper_mark_eV": -4.8}, "Lu 5d": {"electrons_per_atom": 1.9, "centre_eV": null, "lower_mark_eV": null, "upper_mark_eV": -1.6}, "Lu 4f": {"electrons_per_atom": 14.0, "centre_eV": -4.19, "lower_mark_eV": -4.3, "upper_mark_eV": -4.1}, "S 3p": {"electrons_per_atom": 4.7, "centre_eV": -2.45, "lower_mark_eV": -4.1, "upper_mark_eV": -1.0}}, "shares_within_0.3_eV_of_the_valence_band_top_percent": {"S 3p": 92, "Lu 5d": 3, "Lu 4f": 1, "Gd 5d": 1, "Gd 4f": 1, "the rest": 2}, "shares_within_0.3_eV_of_the_conduction_band_bottom_percent": {"Gd 5d": 44, "Lu 5d": 38, "S 3p": 10, "Gd 4f": 1, "the rest": 6}, "shares_of_the_highest_filled_state_percent": {"S 3p": 96, "Gd 5d": 1, "Lu 4f": 1, "the rest": 2}, "shares_of_the_lowest_empty_state_percent": {"Gd 5d": 45, "Lu 5d": 39, "S 3p": 11, "the rest": 5}, "other_spins_edge_below_the_valence_band_top_eV": 0.02, "other_spins_edge_above_the_conduction_band_bottom_eV": 0.18, "top_and_bottom_have_opposite_spins": false}, "ground_state": {"method": "r²SCAN", "program": "our DFT code", "energy_above_hull_meV_per_atom": 6, "magnetic_order": "ferromagnetic", "kind_of_order_is_decided_in_this_method": false}, "notes_on_the_results": {"notes": ["Part of Gd 5d lies far down, among the s bands, which pull its lower mark down to −12.1 eV, and can pull its centre too, which comes out at −3.74 eV, so neither is given as a value.", "Part of Lu 5d lies far down, among the s bands, which pull its lower mark down to −12.2 eV, and can pull its centre too, which comes out at −4.26 eV, so neither is given as a value.", "Energies are from the valence-band top, and states are counted down to −12 eV, or −17 for Gd 5d, Lu 5d and S 3p. A shell may have gaps between its marks, so its centre is a mean and needn't be a level. Weight in a distant band can pull a mark far out, and the centre too.", "The remaining notes are on the crystal's structure and ground state.", "The crystal lies 6 meV per atom above another structure of this formula, one built by analogy with a form of SmLuSe₃, in space group P2_1/m.", "The magnetic order is undecided, since the lowest states are too close to rank with confidence.", "The gap depends on the order: in r²SCAN and on the same k-points, another state, with opposed spins and no net moment, has a gap that is 0.09 eV wider.", "At its size, the gap in r²SCAN is typically 20 to 40% too narrow, by our tests, and can be under half the real one."]}, "run_times": {"this_property": ["Our DFT code, r²SCAN single point with density of states (10 atoms, 192 k-points, 1,350-point k-mesh for the density of states, spin-polarised): 31 s on 16 vCPUs (AMD EPYC)."]}}